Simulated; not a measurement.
{"film": "amorphous In–Ga–Zn oxide (In:Ga:Zn = 1:3:6)", "defect": "one added O", "series": "Added O atoms in amorphous In–Ga–Zn oxide (In:Ga:Zn = 1:3:6), from site to site", "method": "Plane-wave PAW DFT in our DFT code, at the one k-point (¼, ¼, ¼) and at the film's own fixed lattice. r²SCAN found the structures, with the middle of a smooth cutoff at 330 eV in the searches and then at 540 eV. HSE06, DD-PBE0 and HISS are single points at those structures, at 510 eV. DD-PBE0 has 1/ε∞ = 0.288 of exact exchange, by the film's calculated ε∞, and HISS is a double range-separated hybrid. An even number of electrons was relaxed without spin, and then tested for a lower magnetic state in r²SCAN, but in the hybrids only at a peroxide's saddles with a narrow gap. \"HSE06, relaxed\" is no single point, but has each structure converged again in HSE06. At each charge DFT relaxed starting structures about the site. Where a first round of those gave a form of the wanted sort, with an even number of electrons, a learned potential proposed more. The lowest form of that sort was taken, which needn't be the lowest in the cell. Where hops were searched, it then settled, step by step, into any lower minimum that it reaches with its charge kept, either over less than 0.2 eV or, if that minimum is no hop away, by a way no higher than its lowest hop. The film wasn't annealed about it. At −2 the added O is an oxide ion like the rest, and is taken to be the one that is left over when all O are matched to the perfect film's sites by the least movement. At 0 two O are bonded, as a peroxide. The first starts lay within about 3.5 Å of the chosen O, and were followed wherever they relaxed to. The charge −1, which has one hole within 4.2 Å of the added O, was searched from their forms. A single hole counts as trapped if two atoms have at least 0.45 of its spin in r²SCAN, by Hirshfeld's moments. r²SCAN tends to spread a hole, and to distort the film too little about it. It may find none where a hybrid would, and the hybrids' single points may bind one too weakly. That, or a missed form, would make the correlation energy U too low. So a hole was also relaxed in HSE06 directly, with the metals pushed back from one O near the defect, and the spin set there. It began from r²SCAN's lowest minimum, or from the form with no hole, and r²SCAN's starts may include its result. In \"HSE06, relaxed\", levels and comparisons between sites take the lower of the two forms, unless that hole went over 4.2 Å away. Where it's over 0.1 eV the lower, those comparisons leave out the other methods' values that involve this charge, as a film's means always do. They leave out those values in every method where HSE06's hole didn't stay at the defect, and r²SCAN's lies over 0.2 eV above one that spread or went elsewhere. A hop moves the defect by over 1.5 Å, or changes which anions are bonded to each other. It keeps its charge all the way, and in r²SCAN has a barrier back of at least 0.15 eV. Ways on which the charge leaves for a band weren't aimed at, and don't count. An oxide ion often moves by pushing on the next, so any O within 3 Å of it may make that move. But where the spare's own place moves no more than 1.5 Å, it's called a rearrangement, and isn't ranked among the ion's hops. A peroxide's paths were searched without spin, so a lower one on which its two holes part would be missed. A hop's barrier is r²SCAN's highest saddle over the start, with no zero-point energy or correction for images. Where it has several, those within 0.1 eV of that one were tested too, and some lower ones, as where its prefactor is large. So was every saddle at which a peroxide's bond is over 1.6 Å long, or shared with a third O, as the hybrids raise those. Its rate adds the waiting time over any of them that lengthens the wait by a quarter or more in some method. An untested one may still be the slowest. A rate is along that one way, and counts no time in any minimum but the start. A hop's end may fall further. A single hop may be undone, so these aren't the activation energies of diffusion. Climbing-image nudged elastic bands (NEBs) ran towards the likeliest neighbouring minima. A saddle was sought at each hump, and any that converged was relaxed down both sides, until saddles, or NEBs with no hump, joined the two ends, or a few rounds had run. The lowest hops found are given, with each sort of end in turn. Rates are from harmonic transition-state theory with quantum modes and no thermal expansion, times Skodje and Truhlar's tunnelling factor for a parabolic barrier. A prefactor is one saddle's rate divided by exp(−barrier/kT), so it includes the zero-point energy, which the barrier leaves out. Every method's rate has r²SCAN's prefactor, in which any other mode within 15 cm⁻¹ of zero counts as 15. The modes are the whole cell's, at the lower cutoff. Structures and charges are r²SCAN's. A way that was still unjoined after a few rounds of NEBs was dropped, unless those put it under every joined hop, in which case more were run. In, Ga and Zn count as bonded to O, F or N within 2.65, 2.35 and 2.5 Å, and to Cl within 0.35 more. Two anions are bonded within 2.1 Å, or 2.3 with Cl. A metal's count of O leaves out an added O₂. Its bond to O is broken or made if it passes that length by 0.15 Å on both sides.", "film's_making": "The film is modelled by 8 cubic, periodic and stoichiometric cells of 154 atoms, with no surface and no hydrogen of their own. A learned potential cooled each from a melt, at 10 K/ps from 1,900 to 700 K, at no pressure. r²SCAN relaxed the cells to zero pressure, though a cube keeps a shear stress of about 1 GPa, and aged them: it put a vacancy (neutral, and +2) or a proton at each O, or a hydride beside each metal atom, relaxed, undid that and relaxed again, and kept any form that was over 0.04 eV lower with no O–O or metal–metal bond. A wider search can still find lower ones. A sputtered or ALD film isn't made so, and its structure may differ.", "known_errors": "At 14 sites of seven such defects in two compositions, r²SCAN's search was repeated with about twice the starts and paths. Two, of F and Cl in an O's place, found lower starts and hadn't ended. Of the others' 14 lowest barriers, eight stayed within 0.05 eV, and six fell, by 3 to 23%, so a lower hop is often missed. Converged again in cells four times as large, in r²SCAN at the lower cutoff, 13 barriers moved by 0.06 eV (root mean square; 4% of their mean), and one of them by about 20%. Another, which moves 26 atoms, didn't converge there. At the same structures, 94 r²SCAN barriers, none of them O₂'s, differed in VASP by 0.05 eV (root mean square; 4% of their mean), and the oxide ion's by 9%. Against the RPA at the same structures, 131 barriers of F, Cl, N₂ and the oxide ion differed by 8% in r²SCAN, 4% in HSE06, 5% in DD-PBE0 and 14% in HISS (root mean squares, over their mean of 1.3 eV). But 31 of a peroxide were on average 5% under the RPA's in r²SCAN, and 28% over it in HSE06, 33% in DD-PBE0 and 55% in HISS. These defects' prefactors weren't tested, and nor was the harmonic approximation.", "lab_check": "We know of no measured barrier or rate that is surely this defect's, so these values are unchecked.", "cell": {"atoms": "In7 Ga21 Zn42 O84", "side_Å": 12.53, "film's_density_g/cm³": 5.44}, "site": "cell 1, site 88, an O that was chosen at random, apart from its cell's others", "charges": [{"charge": "−2", "start": {"it_is": "an oxide ion", "its_anions": [{"atom": "O", "its_metals_(and_how_many_O_each_has)": "Ga at 1.83 Å (4 O), Ga at 1.99 Å (4 O), In at 2.14 Å (5 O)", "Bader_charge_e": -1.33}]}, "other_charges'_lowest_forms,_with_electrons_at_the_conduction_edge": {"0": {"away_Å": 4.8, "over_this_start,_with_that_move_but_no_barrier_eV": {"r²SCAN": 2.51, "HSE06": 2.88, "DD-PBE0": 3.74, "HISS": 3.48, "HSE06, relaxed": 2.93}}, "−1": {"away_Å": 6.3, "over_this_start,_with_that_move_but_no_barrier_eV": {"r²SCAN": 1.5, "HSE06": 1.9, "DD-PBE0": 2.3, "HISS": 2.06, "HSE06, relaxed": 1.88}}}, "search": "43 relaxations at neighbouring places, 29 NEBs and 29 saddles, some of which may be the same", "hops": [{"hop": "the spare oxide ion moves on", "the_spare's_place_moves,_whichever_O_takes_it,_by_Å": 1.95, "saddles_on_the_way": 2, "film's_change": {"furthest_move": "O by 1.95 Å", "move_over_0.5_Å": "7 O, 3 Ga and 3 Zn", "bonds_broken": "3 Ga–O and 3 Zn–O", "bonds_made": "3 Ga–O and 4 Zn–O"}, "saddle": {"its_unstable_mode_moves_most": "Ga", "moving_O's_metals": "Zn at 2.05 Å (4 O), Ga at 2.07 Å (5 O), In at 2.18 Å (5 O)", "atoms_within_3.5_Å_of_the_moving_O_xyz": "O 0.00 0.00 0.00; Zn -0.55 -0.57 -1.89; Ga -0.12 -2.03 0.39; In -1.88 0.43 1.01; Ga 1.90 1.58 0.33; O 0.41 -2.24 -1.44; O -1.69 -1.62 1.41; O 2.07 1.41 -1.42; O -2.58 1.36 -0.87; O 1.32 -2.31 1.53; O -1.20 2.32 1.67; O 2.77 0.62 1.72; Ga 2.27 -1.03 2.37; O -0.06 3.19 -1.29", "imaginary_wavenumber_cm⁻¹": 152}, "end": {"it_is": "an oxide ion", "its_anions": [{"atom": "O", "its_metals_(and_how_many_O_each_has)": "Ga at 1.88 Å (5 O), Zn at 1.94 Å (4 O), In at 2.08 Å (6 O)", "Bader_charge_e": -1.27}]}, "end_over_the_start_eV": {"r²SCAN": 0.58, "HSE06": 0.55, "DD-PBE0": 0.51, "HISS": 0.4, "HSE06, relaxed": 0.55}, "barrier_eV": {"r²SCAN": 1.34, "HSE06": 1.35, "DD-PBE0": 1.34, "HISS": 1.3, "HSE06, relaxed": 1.36}, "barrier's_range_across_methods": {"eV": 0.05, "percent_of_their_mean": 4}, "zero-point_change_eV": 0.02, "rates": {"100 °C": {"prefactor_THz": 13.0, "log10_of_the_rate_per_second": {"r²SCAN": -4.9, "HSE06": -5.1, "DD-PBE0": -5.0, "HISS": -4.5, "HSE06, relaxed": -5.2}, "range_in_decades": 0.7}, "250 °C": {"prefactor_THz": 17.0, "log10_of_the_rate_per_second": {"r²SCAN": 0.3, "HSE06": 0.2, "DD-PBE0": 0.3, "HISS": 0.7, "HSE06, relaxed": 0.2}, "range_in_decades": 0.5}, "400 °C": {"prefactor_THz": 18.0, "log10_of_the_rate_per_second": {"r²SCAN": 3.3, "HSE06": 3.2, "DD-PBE0": 3.2, "HISS": 3.5, "HSE06, relaxed": 3.1}, "range_in_decades": 0.4}}, "notes": ["Much of the cell rearranges on the way, so its barrier and prefactor may depend strongly on the cell's size."]}, {"hop": "the spare oxide ion moves on", "the_spare's_place_moves,_whichever_O_takes_it,_by_Å": 3.95, "saddles_on_the_way": 3, "film's_change": {"furthest_move": "O by 2.89 Å", "move_over_0.5_Å": "6 O, 3 Zn, 2 Ga and 1 In", "bonds_broken": "1 In–O, 3 Ga–O and 4 Zn–O", "bonds_made": "1 In–O, 2 Ga–O and 4 Zn–O"}, "saddle": {"its_unstable_mode_moves_most": "O", "moving_O's_metals": "Ga at 1.76 Å (4 O), Ga at 1.84 Å (5 O)", "atoms_within_3.5_Å_of_the_moving_O_xyz": "O 0.00 0.00 0.00; Ga 1.12 0.08 1.35; Ga -1.30 -1.28 -0.23; O -0.98 -1.03 -2.26; O -1.14 -1.93 1.63; O 2.00 1.74 0.98; O 1.32 1.90 -1.95; O -3.05 -0.62 0.03; Zn 0.81 -1.20 -2.81; O 0.59 0.34 3.15; O 2.23 -1.34 1.94; Ga 1.44 2.88 -0.48; Zn 0.60 -2.69 1.92", "imaginary_wavenumber_cm⁻¹": 46}, "end": {"it_is": "an oxide ion", "its_anions": [{"atom": "O", "its_metals_(and_how_many_O_each_has)": "Zn at 1.94 Å (4 O), Zn at 1.95 Å (4 O), Ga at 2.16 Å (5 O), Zn at 2.17 Å (6 O)", "Bader_charge_e": -1.31}]}, "end_over_the_start_eV": {"r²SCAN": 1.04, "HSE06": 0.99, "DD-PBE0": 0.92, "HISS": 0.71, "HSE06, relaxed": 0.99}, "barrier_eV": {"r²SCAN": 1.35, "HSE06": 1.37, "DD-PBE0": 1.36, "HISS": 1.32}, "barrier's_range_across_methods": {"eV": 0.05, "percent_of_their_mean": 4}, "zero-point_change_eV": 0.01, "rates": {"100 °C": {"prefactor_THz": 29.0, "log10_of_the_rate_per_second": {"r²SCAN": -4.7, "HSE06": -5.0, "DD-PBE0": -4.9, "HISS": -4.3}, "range_in_decades": 0.7}, "250 °C": {"prefactor_THz": 37.0, "log10_of_the_rate_per_second": {"r²SCAN": 0.6, "HSE06": 0.4, "DD-PBE0": 0.5, "HISS": 0.9}, "range_in_decades": 0.5}, "400 °C": {"prefactor_THz": 41.0, "log10_of_the_rate_per_second": {"r²SCAN": 3.5, "HSE06": 3.4, "DD-PBE0": 3.4, "HISS": 3.7}, "range_in_decades": 0.4}}, "notes": ["At the saddle, a run in relaxed HSE06 failed."]}], "barriers_of_the_other_hops_that_were_found,_in_r²SCAN_at_the_lower_cutoff_eV": [1.46, 1.58, 1.97], "notes": ["While its hops were searched, it settled 0.09 eV under the first search's lowest form, in r²SCAN, and they start from there."]}, {"charge": "0", "start": {"it_is": "a peroxide ion", "bonds": ["O–O at 1.496 Å"], "its_anions": [{"atom": "O", "its_metals_(and_how_many_O_each_has)": "Ga at 1.94 Å (4 O), Ga at 1.97 Å (4 O), Zn at 2.35 Å (6 O)", "Bader_charge_e": -0.79}, {"atom": "O", "its_metals_(and_how_many_O_each_has)": "Zn at 2.06 Å (4 O), Zn at 2.32 Å (4 O), Zn at 2.49 Å (6 O)", "Bader_charge_e": -0.66}]}, "other_charges'_lowest_forms,_with_electrons_at_the_conduction_edge": {"−1": {"away_Å": 1.8, "over_this_start,_with_that_move_but_no_barrier_eV": {"r²SCAN": -1.02, "HSE06": -0.98, "DD-PBE0": -1.44, "HISS": -1.42, "HSE06, relaxed": -1.06}}, "−2": {"away_Å": 4.8, "over_this_start,_with_that_move_but_no_barrier_eV": {"r²SCAN": -2.51, "HSE06": -2.88, "DD-PBE0": -3.74, "HISS": -3.48, "HSE06, relaxed": -2.93}}}, "search": "36 relaxations at neighbouring places, 18 NEBs and 21 saddles, some of which may be the same", "hops": [{"hop": "the O–O bond passes to another pair of O", "saddles_on_the_way": 2, "film's_change": {"furthest_move": "O by 2.03 Å", "move_over_0.5_Å": "3 O and 1 Zn", "bonds_broken": "1 Zn–O", "bonds_made": "1 Zn–O"}, "saddle": {"its_unstable_mode_moves_most": "O", "bonds": ["O–O at 1.972 Å", "O–O at 1.938 Å"], "its_anions": [{"atom": "O", "its_metals_(and_how_many_O_each_has)": "Ga at 1.91 Å (4 O), Ga at 1.92 Å (4 O), Zn at 2.04 Å (4 O)", "Bader_charge_e": -1.08}, {"atom": "O", "its_metals_(and_how_many_O_each_has)": "Zn at 1.92 Å (4 O), Zn at 1.99 Å (4 O), Ga at 2.09 Å (5 O), Zn at 2.40 Å (5 O)", "Bader_charge_e": -1.0}, {"atom": "O", "its_metals_(and_how_many_O_each_has)": "Zn at 1.92 Å (5 O), Zn at 2.06 Å (4 O)", "Bader_charge_e": -0.7}], "moving_O's_metals": "Zn at 1.92 Å (5 O), Zn at 2.06 Å (4 O)", "atoms_within_3.5_Å_of_the_moving_O_xyz": "O 0.00 0.00 0.00; Zn -1.17 1.34 0.73; O 0.91 0.55 1.62; O -0.92 -0.25 -1.73; Zn 0.70 -1.40 1.34; Ga 0.94 -0.20 -2.16; Zn 2.35 1.11 0.48; O 2.50 0.58 -1.40; O -0.06 2.97 0.31; O 1.61 -1.88 -1.91; O -2.75 1.53 -0.38; Ga -2.09 1.23 -2.09; O 2.55 -1.70 0.95; O -0.62 -2.42 2.15; O -1.53 1.42 2.60; Zn -2.50 -1.54 -1.84", "imaginary_wavenumber_cm⁻¹": 272}, "end": {"it_is": "a peroxide ion", "bonds": ["O–O at 1.500 Å"], "its_anions": [{"atom": "O", "its_metals_(and_how_many_O_each_has)": "Zn at 1.92 Å (4 O), Ga at 2.03 Å (5 O), Zn at 2.45 Å (5 O)", "Bader_charge_e": -0.73}, {"atom": "O", "its_metals_(and_how_many_O_each_has)": "Zn at 1.91 Å (4 O), Zn at 1.95 Å (5 O)", "Bader_charge_e": -0.7}]}, "end_over_the_start_eV": {"r²SCAN": 0.29, "HSE06": 0.26, "DD-PBE0": 0.25, "HISS": 0.22}, "barrier_eV": {"r²SCAN": 0.8, "HSE06": 1.16, "DD-PBE0": 1.24, "HISS": 1.44, "HSE06, relaxed": 1.16}, "barrier's_range_across_methods": {"eV": 0.64, "percent_of_their_mean": 55}, "zero-point_change_eV": -0.01, "rates": {"100 °C": {"prefactor_THz": 3.1, "log10_of_the_rate_per_second": {"r²SCAN": 1.7, "HSE06": -3.2, "DD-PBE0": -4.2, "HISS": -6.9, "HSE06, relaxed": -3.2}, "range_in_decades": 8.7}, "250 °C": {"prefactor_THz": 2.9, "log10_of_the_rate_per_second": {"r²SCAN": 4.8, "HSE06": 1.3, "DD-PBE0": 0.5, "HISS": -1.4, "HSE06, relaxed": 1.3}, "range_in_decades": 6.2}, "400 °C": {"prefactor_THz": 2.8, "log10_of_the_rate_per_second": {"r²SCAN": 6.5, "HSE06": 3.7, "DD-PBE0": 3.2, "HISS": 1.7, "HSE06, relaxed": 3.7}, "range_in_decades": 4.8}}, "notes": ["At the end, relaxing in HSE06 led to another structure, with a move of 0.7 Å, so that has no value."]}], "barriers_of_the_other_hops_that_were_found,_in_r²SCAN_at_the_lower_cutoff_eV": [0.87, 1.62, 1.76, 2.06], "notes": ["r²SCAN's search found a way at about 0.76 eV on which its charge or spin doesn't stay in place, and which isn't counted.", "r²SCAN's search also met a minimum 0.14 eV under the start, with the defect 2.6 Å away and 9 of the atoms moved by over 0.5 Å.", "In r²SCAN, HSE06, DD-PBE0, HISS and relaxed HSE06, another charge's lowest form lies under the top of every hop that was found, so it may sooner change its charge in a film that has free electrons. Doing so in place may take more."]}], "note_on_the_runs": "A run of rough relaxations has up to four, with the time of all and the steps of the longest.", "run_times": ["rough r²SCAN relaxations of a search, in our DFT code, 21 runs (155 atoms): 280 to 2,769 s each on 4 vCPUs (AMD EPYC, Intel Xeon).", "rough r²SCAN bands, with their saddles and descents, in our DFT code, 47 runs (155 atoms): 283 to 3,920 s each on 4 vCPUs (AMD EPYC, Intel Xeon).", "r²SCAN saddle search and single point, in our DFT code, 3 runs (155 atoms): 290 to 411 s each on 8 vCPUs (AMD EPYC, Intel Xeon).", "single points in HSE06, DD-PBE0, HISS, with the search for lower states, in our DFT code, 6 runs (155 atoms): 38 to 60 s each on one H100.", "HSE06 saddle search and single point, in our DFT code, 2 runs (155 atoms): 24 to 25 s each on one H100.", "r²SCAN relaxation and single point, in our DFT code, 3 runs (155 atoms): 211 to 325 s each on 8 vCPUs (AMD EPYC, Intel Xeon).", "HSE06 relaxation and single point, in our DFT code, 3 runs (155 atoms): 20 to 31 s each on one H100.", "the whole cell's rough r²SCAN force constants, by finite differences, in our DFT code, 6 runs (155 atoms): 157 to 190 s each on one H100.", "single points in r²SCAN, HSE06, DD-PBE0, HISS, with the search for lower states, in our DFT code, 2 runs (155 atoms): 42 to 48 s each on one H100."]}